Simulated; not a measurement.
{"formula": "Ba7Sc(BO3)6", "space_group": "R-3", "property": "plasma frequency and Fermi velocity", "method": {"name": "r²SCAN", "program": "The DFT code and BoltzTraP2 26.3.1", "known_error": "In our tests on 28 metals, its plasma frequencies missed the measured ones by 13% in the median and were mostly too high, most of all in the magnets Fe and FeSn, at 1.7 and 2.6 times the measured."}, "notes": ["BoltzTraP2 interpolated the bands from 226 irreducible k-points. The sums over the Fermi surface are at 300 K, without spin–orbit coupling. The plasma frequency is Drude's, unscreened. All electrons are taken to have one mean free path λ, which isn't calculated. Correlations that make electrons heavier are left out.", "These are the figures of the magnetic order that is given, and can change much with that order.", "The remaining notes are on the crystal's structure and ground state.", "Without a U, r²SCAN can turn an insulating oxide or halide with moments into a metal.", "r²SCAN can give a metal moments that are too large, or that the real one lacks, and can choose the wrong order."], "caution": "The crystal's structure or ground state is in some doubt; see the notes after the results.", "structure": {"cell": {"a": 13.128, "c": 9.672}, "sites": [["Ba", "3a", 0, 0, 0], ["Ba", "18f", 0.0434, 0.4691, 0.3052], ["Sc", "3b", 0, 0, 0.5], ["B", "18f", 0.058, 0.1952, 0.2504], ["O", "18f", 0.0026, 0.2532, 0.2019], ["O", "18f", 0.0397, 0.153, 0.3857], ["O", "18f", 0.0452, 0.8661, 0.168]], "relaxed_in": "r²SCAN", "starting_structure": "a guess, made by putting other elements into another crystal's structure, and relaxing or resizing it with learned potentials"}, "values": {"plasma_frequency_eV": 0.5, "rms_fermi_velocity_1e5_m_per_s": 0.63, "resistivity_times_mean_free_path_1e-16_ohm_m2": 134, "lowest_plasma_frequency_eV": 0.48, "highest_plasma_frequency_eV": 0.54, "resistivity_times_mean_free_path_along_best_axis_1e-16_ohm_m2": 118, "resistivity_times_mean_free_path_along_worst_axis_1e-16_ohm_m2": 143, "spin_polarisation_of_current_percent": -100}, "ground_state": {"method": "r²SCAN", "program": "dft", "energy_above_hull_meV_per_atom": 9, "magnetic_order": "ferromagnetic", "kind_of_order_is_decided_in_this_method": false}, "notes_on_the_results": {"notes": ["The plasma frequency is 0.48 eV in the ab plane and 0.54 along c, with a root mean square of 0.50.", "The resistivity times λ is 143 × 10⁻¹⁶ Ω m² in the ab plane and 118 along c, with a harmonic mean of 134.", "The mean plasma frequency is 0.01 eV for the majority spin and 0.50 eV for the minority spin, which add in squares. In these sums the two spins have 0.00 and 0.36 states per eV and atom. With one relaxation time, the current's spin polarisation is 100%, in favour of the minority spin.", "The remaining notes are on the crystal's structure and ground state.", "The magnetic order is undecided, since no order with opposed spins was tried.", "The ground state's Fermi level lies less than 0.1 eV below a gap of about 4.8 eV, with 1 hole between them for every 32 atoms. A functional without exact exchange, or a high symmetry, can spread out a carrier that the real crystal traps."]}, "run_times": {"this_property": ["r²SCAN single point with band energies, 5 runs (32 atoms, 6×6×6 k-mesh, spin-polarised): from 44 s (bands at 34 k-points) to 2.2 min (bands at 320 k-points) on 16 vCPUs (AMD EPYC), summing to 6.8 min.", "BoltzTraP2, band interpolation and Boltzmann transport, 3 runs (32 atoms, 12 bands): from 3 s (34 irreducible k-points) to 4 s (226 irreducible k-points) on 4 vCPUs (Intel Xeon), summing to 10 s.", "Together these used 1.8 vCPU-hours."]}}